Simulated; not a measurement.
{"series": "O replaced by 2 F (3/2 for each (1×1) cell), on bare (110) faces of the class: oxide", "what_changes": "the material, and with it the slab's cell and thickness", "about": "These values are gathered from the members' own records, and the series may have further members that aren't given here. A pair of members is compared in the methods that have both. The methods disagree on it if two put it in opposite orders, each by more than any stated margin, and it's otherwise too close to tell if one is within that margin. Signs are counted likewise. A percentage is null where the mean size is within the margin. Agreement between methods doesn't show that they're right.", "quantities": [{"quantity": "the mean energy of O(surface) + 2 HF(g) → 2 F(surface) + H₂O(g), in eV", "methods_and_checks": ["r²SCAN+rVV10, on the lowest structures that a search on learned potentials and DFT's relaxations found. A mean or a change counts from the starting surface. RPBE, rev-vdW-DF2 and HSE06 are single points on the r²SCAN+rVV10 structures and lattice, and of those only rev-vdW-DF2 has dispersion. The cell keeps the untreated lattice, so a modified layer can be strained. Energies have no zero-point, thermal or spin–orbit terms, and none is a barrier. These values haven't been checked against measurements."], "members": [{"member": "bare rutile GeO₂(110), at 8.4 per nm²", "note": "Back bonds broken in the cell, besides those of the atoms that were exchanged: 0. Added atoms that lie beneath a neighbour: 2. Atoms other than H, N, O, S and halogens that lie over 1.2 Å from the starting places that they best match: 1 Ge (up to 6.7 Å; 1 lifted by over 1.5 Å, and at most 2.8). New bonds among the surface's own atoms: 1 Ge–O.", "r²SCAN+rVV10": -1.06, "RPBE": -0.56, "rev-vdW-DF2": -0.79, "HSE06": -0.8}, {"member": "bare rutile SnO₂(110), at 7.0 per nm²", "note": "Back bonds broken in the cell, besides those of the atoms that were exchanged: 1. Added atoms that lie beneath a neighbour: 4. Atoms other than H, N, O, S and halogens that lie over 1.2 Å from the starting places that they best match: 1 Sn (up to 4.7 Å; 1 lifted by over 1.5 Å, and at most 3.0).", "r²SCAN+rVV10": -1.35, "RPBE": -0.9, "rev-vdW-DF2": -1.07, "HSE06": -1.12}, {"member": "bare rutile TiO₂(110), at 7.8 per nm²", "note": "Back bonds broken in the cell, besides those of the atoms that were exchanged: 4. Added atoms that lie beneath a neighbour: 8. Atoms other than H, N, O, S and halogens that lie over 1.2 Å from the starting places that they best match: 3 Ti (up to 2.0 Å; 3 lifted by over 1.5 Å, and at most 1.6).", "r²SCAN+rVV10": -1.42, "RPBE": -1.03, "rev-vdW-DF2": -1.22, "HSE06": -1.19}], "agreement": {"margin": 0.03, "all methods": {"on_each_member's_sign": {"agree": 3, "disagree": 0}, "on_each_pair's_order": {"agree": 3, "disagree": 0}}, "RPBE against r²SCAN+rVV10": {"on_each_member's_sign": {"agree": 3, "disagree": 0}, "on_each_pair's_order": {"agree": 3, "disagree": 0}, "mean_difference": 0.447, "mean_absolute_difference_as_percent_of_the_mean_size": 35.0, "mean_absolute_difference_in_changes_between_members_as_percent_of_their_mean_size": 30.6}, "rev-vdW-DF2 against r²SCAN+rVV10": {"on_each_member's_sign": {"agree": 3, "disagree": 0}, "on_each_pair's_order": {"agree": 3, "disagree": 0}, "mean_difference": 0.25, "mean_absolute_difference_as_percent_of_the_mean_size": 19.6, "mean_absolute_difference_in_changes_between_members_as_percent_of_their_mean_size": 22.2}, "HSE06 against r²SCAN+rVV10": {"on_each_member's_sign": {"agree": 3, "disagree": 0}, "on_each_pair's_order": {"agree": 3, "disagree": 0}, "mean_difference": 0.24, "mean_absolute_difference_as_percent_of_the_mean_size": 18.8, "mean_absolute_difference_in_changes_between_members_as_percent_of_their_mean_size": 8.3}}}, {"quantity": "the rise of the vacuum level over the slab's inside, in eV", "methods_and_checks": ["r²SCAN+rVV10, on the lowest structures that a search on learned potentials and DFT's relaxations found. A mean or a change counts from the starting surface. RPBE, rev-vdW-DF2 and HSE06 are single points on the r²SCAN+rVV10 structures and lattice, and of those only rev-vdW-DF2 has dispersion. The cell keeps the untreated lattice, so a modified layer can be strained. Energies have no zero-point, thermal or spin–orbit terms, and none is a barrier. These values haven't been checked against measurements. A rebuilt layer's shift of levels depends on the structure that its search ended in, which all the methods share. In 76 such layers a second search moved it by a mean 22% (0.24 eV) in r²SCAN+rVV10, and by up to 2 eV, with a change of sign. It moved 78 plain overlayers' shifts by a mean 4%, and seven of those by 0.05 to 0.5 eV."], "members": [{"member": "bare rutile GeO₂(110), at 8.4 per nm²", "r²SCAN+rVV10": 1.34, "RPBE": 1.34, "rev-vdW-DF2": 1.29, "HSE06": 1.44}, {"member": "bare rutile SnO₂(110), at 7.0 per nm²", "r²SCAN+rVV10": 2.05, "RPBE": 2.08, "rev-vdW-DF2": 2.02, "HSE06": 2.12}, {"member": "bare rutile TiO₂(110), at 7.8 per nm²", "r²SCAN+rVV10": 1.45, "RPBE": 1.41, "rev-vdW-DF2": 1.36, "HSE06": 1.55}], "agreement": {"margin": 0.03, "all methods": {"on_each_member's_sign": {"agree": 3, "disagree": 0}, "on_each_pair's_order": {"agree": 3, "disagree": 0}}, "RPBE against r²SCAN+rVV10": {"on_each_member's_sign": {"agree": 3, "disagree": 0}, "on_each_pair's_order": {"agree": 3, "disagree": 0}, "mean_difference": -0.00333, "mean_absolute_difference_as_percent_of_the_mean_size": 1.4, "mean_absolute_difference_in_changes_between_members_as_percent_of_their_mean_size": 9.9}, "rev-vdW-DF2 against r²SCAN+rVV10": {"on_each_member's_sign": {"agree": 3, "disagree": 0}, "on_each_pair's_order": {"agree": 3, "disagree": 0}, "mean_difference": -0.0567, "mean_absolute_difference_as_percent_of_the_mean_size": 3.5, "mean_absolute_difference_in_changes_between_members_as_percent_of_their_mean_size": 8.5}, "HSE06 against r²SCAN+rVV10": {"on_each_member's_sign": {"agree": 3, "disagree": 0}, "on_each_pair's_order": {"agree": 3, "disagree": 0}, "mean_difference": 0.09, "mean_absolute_difference_as_percent_of_the_mean_size": 5.6, "mean_absolute_difference_in_changes_between_members_as_percent_of_their_mean_size": 4.2}}}]}